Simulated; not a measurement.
{"material": "P6₃/mmc Ti₃Al(10-10) on P-1 HfZrO₄(110) [baddeleyite (110)]", "family": "metals on semiconductors and insulators", "design": {"substrate": "HfZrO4", "film": "Ti3Al", "fit": 1}, "method": "One abrupt interface between two stoichiometric slabs in vacuum, at 0 K, with the film strained to the substrate. Indices are on the axes of each space group's standard setting. Each crystal was relaxed beforehand in r²SCAN+rVV10 in VASP. The learned potential PET-MAD ranked its faces and endings, and with D3 chose the arrangement, and but for magnetic metals and some other magnets set the film's thinning and inner displacements and each slab's far face, which DFT holds as they are. r²SCAN+rVV10 in our DFT code (PAW, 480 eV, dipole correction) relaxed up to 6 Å on each side of the interface, and the same atoms of each slab alone, for up to three pairs of endings. The values are those of the pair with the highest work of separation less the cost of its two cuts, which is the potential's less what the bare slabs gain in DFT. Band edges are those of the unstrained bulk crystals in HSE06, plus any spin–orbit shift from r²SCAN in VASP, lined up by the atoms' potentials in each slab's middle, and followed to the interface along any field there.", "check_against_measurements": {"summary": "The barriers were compared with published measurements on 249 pairs, whatever face was measured and with a pair's two barriers related by its measured gap, and were 0.45 eV off for electrons and 0.53 for holes (root mean square), with the largest misses on wide gaps. Their differences between two substrates under one metal beat predicting none, though for electrons only narrowly without the gaps of over 5 eV, but those between two metals on one substrate didn't: they were 0.44 eV off against 0.38, though 70% of those measured at 0.2 eV or more had the right sign. The works were compared with those of 62 pairs, mostly from liquid drops on ceramics or glass and then raised by 28% (the median by which the solid metals' calculated surface energies exceed their liquids' measured surface tensions), and were 0.76 J/m² too high on average, most of all on nitrides, SiC and diamond, and their differences were worse than predicting none (1.04 against 0.54 J/m²). The dipole is unchecked. Where two metals' barriers were calculated to differ by 0.65 eV or more, the measured difference was typically a third of that, so a ranking of metals is the calculation's, and may not hold in real contacts. The 25 electron barriers that were calculated at 0.6 eV or less, with 1.5 eV or more for holes, were 0.5 eV too low on average. About a fifth of the library was added after this comparison: most of its magnets, ordered alloys and semimetals, every crystal of over 24 atoms, and those with Pr, Nd or a noble gas. Eleven electron barriers with those metals, seven of them Cr's, were then 0.77 eV off, or 0.43 without Cr on BN, which was 2.2 eV too low. Three more were stopped unfinished.", "properties": {"electron barrier": {"bar": "missed, with an error in a change of substrate of 0.63 eV, against a bar of 0.40 and 1.31 for predicting no change", "least_change_taken_as_resolved": "0.65 eV"}, "hole barrier": {"bar": "missed, with an error in a change of substrate of 0.80 eV, against a bar of 0.40 and 1.71 for predicting no change", "least_change_taken_as_resolved": "0.8 eV"}}, "failed": {"a barrier's change between two metals on one substrate": "an error of 0.44 eV, against a bar of 0.40 and 0.38 for predicting no change", "work of separation": "an error in a change of 1.04 J/m², against a bar of 0.45 and 0.54 for predicting no change"}}, "known_limit": "Against measurements of liquid metals on crystals with a gap, this method's works of separation did worse than predicting no change. They are those of ideal, clean faces, and can be many times the measured ones, above all on diamond, SiC and nitrides.", "warnings": ["HfZrO₄ is a small ordered cell, which stands for a crystal whose mixed atoms are usually disordered. Its gap and band edges may differ from a random one's by a few tenths of an eV.", "Nothing tests how far the two crystals would react in time, or whether this interface could be grown. Other faces, endings or oxygen contents can give very different values."], "substrate": {"formula": "HfZrO4", "space_group": "P-1", "lattice_lengths_A": [5.118, 5.194, 5.295], "face": "(110)", "cells_in_the_ending": 1, "outer_planes_before_relaxing": "ZrO₃, Hf at 0.5 Å, O at 0.8 Å, O at 1.5 Å", "on_the_relaxed_bare_face": "each element's outermost atom lies at a depth of 0.0 Å for O, 0.4 Å for Zr and 0.5 Å for Hf", "hse06_gap_eV": 5.37, "r2scan_rvv10_gap_without_spin_orbit_coupling_eV": 4.29, "spin_orbit_coupling_included": true, "bare_ionisation_energy_eV": 6.95, "bare_electron_affinity_eV": 1.58}, "film": {"formula": "Ti3Al", "space_group": "P6_3/mmc", "lattice_lengths_A": [5.74, 5.74, 4.624], "face": "(10-10)", "cells_in_the_ending": 1, "outer_planes_before_relaxing": "Ti₂, TiAl at 0.8 Å, TiAl at 2.5 Å", "on_the_relaxed_bare_face": "each element's outermost atom lies at a depth of 0.0 Å for Ti and 0.7 Å for Al", "note": "The lattice lengths are the unstrained crystal's, and the bare levels the strained film's.", "bare_work_function_eV": 3.53}, "fit": "3 cells of Ti₃Al(10-10) on 2 of HfZrO₄(110), with [1-21-3] along [1-10], in 76.6 Å² and 192 atoms; the film is strained by −1.0% and −2.8% in the plane and +1.8% along its normal", "values": {"electron_barrier_eV": 1.19, "hole_barrier_eV": 4.17, "work_of_separation_J_per_m2": 2.33, "shortest_distance_across_A": 2.04, "interface_dipole_eV": 0.76}, "standard_errors": {}, "definitions": {"electron_barrier_eV": "The substrate's conduction edge less the Fermi level.", "hole_barrier_eV": "The Fermi level less the substrate's valence edge.", "work_of_separation_J_per_m2": "The energy to part the interface into two relaxed slabs, with the film still strained.", "shortest_distance_across_A": "The shortest distance between an atom of the substrate and one of the film.", "interface_dipole_eV": "How far joining raises the film's levels against the substrate's, from where a common vacuum level puts them."}, "search": ["the learned potential PET-MAD, with D3's dispersion, relaxed 32 placings of 2 pairs of endings, and has a work of separation of 2.63 J/m² for this one", "HfZrO₄ ends, before relaxing and in one cell of its face, in ZrO₃, Hf at 0.5 Å, O at 0.8 Å, O at 1.5 Å", "Ti₃Al ends, before relaxing and in one cell of its face, in Ti₂, TiAl at 0.8 Å, TiAl at 2.5 Å", "HfZrO₄'s indices are on its ordered cell's axes, and its (110) is the (110) face of its parent baddeleyite"], "other_endings": ["in the same DFT with Ti₃Al ending in TiAl, Ti₂ at 0.8 Å, Ti₂ at 2.5 Å, which ranks 0.29 J/m² behind: electron barrier 1.18 eV, hole barrier 4.18 eV, dipole +1.35 eV and work of separation 1.91 J/m², with a bare work function of 4.12 eV for Ti₃Al and Al–O nearest across (its joined cell's furthest atom, of Ti, moved 0.81 Å)"], "bonding": "shortest distance across 2.04 Å (Ti–O, the film's atom first); contacts within 1.17 times their covalent radii and 0.7 Å of both atoms' shortest: Ti–O 14.4 per nm² at 2.04–2.39 Å, Al–Hf 1.3 per nm² at 2.96 Å, Al–Zr 1.3 per nm² at 3.15 Å, Ti–Hf 1.3 per nm² at 3.17 Å, Ti–Zr 1.3 per nm² at 3.29 Å", "structure": {"cell_A": [[0.821, 7.237, 0.0], [-10.589, 0.0, 0.0], [0.0, 0.0, 44.8]], "symbols": "O O O Zr Hf O O Hf Zr O O O O O O Zr Hf O O Hf Zr O O O O O O Zr Hf O O Hf Zr O O O O O O Zr Hf O O Hf Zr O O O O O O Zr Hf O O Hf Zr O O O O O O Zr Hf O O Hf Zr O O O O O O Zr Hf O O Hf Zr O O O O O O Zr Hf O O Hf Zr O O O O O O Zr Hf O O Hf Zr O O O O O O Zr Hf O O Hf Zr O O O Ti Ti Al Ti Ti Al Ti Ti Ti Ti Al Ti Ti Al Ti Ti Ti Ti Al Ti Ti Al Ti Ti Ti Ti Al Ti Ti Al Ti Ti Ti Ti Al Ti Ti Al Ti Ti Ti Ti Al Ti Ti Al Ti Ti Ti Ti Al Ti Ti Al Ti Ti Ti Ti Al Ti Ti Al Ti Ti Ti Ti Al Ti Ti Al Ti Ti", "substrate_atoms": 120, "positions_from_the_learned_potential_A": [[-2.73, 4.17, 6.56], [-0.22, 4.26, 6.61], [-3.02, 7.14, 6.69], [-1.39, 2.58, 6.92], [-1.48, 5.89, 7.07], [-1.25, 0.48, 6.89], [-5.01, 2.27, 8.05], [-4.04, 4.07, 8.19], [-4.87, 0.23, 8.32], [-2.39, 2.7, 8.58], [-0.02, 5.78, 8.65], [-2.64, 5.69, 8.76], [-3.68, 0.66, 10.12], [-1.04, 0.75, 10.19], [-4.04, 3.63, 10.27], [-1.41, 6.22, 10.43], [-2.33, 2.38, 10.62], [-1.41, 4.19, 10.86], [0.34, 5.94, 11.58], [-4.9, 0.52, 11.9], [0.33, 3.95, 12.08], [-2.32, 6.56, 12.2], [-0.9, 2.16, 12.3], [-3.54, 2.22, 12.35], [-3.68, 4.41, 13.75], [-1.04, 4.47, 13.8], [-4.91, 0.07, 13.9], [-2.26, 2.68, 14.02], [-2.33, 6.11, 14.2], [-2.27, 0.68, 14.51], [-0.5, 2.43, 15.21], [0.39, 4.24, 15.52], [-0.5, 0.43, 15.71], [-3.16, 3.04, 15.83], [-0.91, 5.88, 15.92], [-3.56, 5.94, 15.97], [-4.52, 0.89, 17.38], [-1.87, 0.95, 17.42], [0.38, 3.79, 17.52], [-2.28, 6.4, 17.64], [-3.17, 2.59, 17.83], [-2.29, 4.4, 18.14], [-0.5, 6.15, 18.84], [-0.46, 0.74, 19.1], [-0.52, 4.16, 19.32], [-3.17, 6.76, 19.48], [-1.75, 2.38, 19.61], [-4.39, 2.44, 19.62], [-4.53, 4.64, 20.94], [-1.85, 4.67, 21.12], [-0.49, 0.24, 21.09], [-3.12, 2.96, 21.26], [-3.26, 6.32, 21.47], [-3.24, 0.95, 21.78], [-1.34, 2.6, 22.8], [-0.44, 4.47, 22.93], [-1.51, 0.51, 22.81], [-3.79, 3.67, 23.09], [-1.88, 6.04, 23.3], [-4.5, 6.25, 23.25], [-8.02, 4.17, 6.56], [-5.51, 4.26, 6.61], [-8.31, 7.14, 6.69], [-6.69, 2.58, 6.92], [-6.78, 5.89, 7.07], [-6.55, 0.48, 6.89], [-10.31, 2.27, 8.05], [-9.34, 4.07, 8.19], [-10.16, 0.23, 8.32], [-7.68, 2.7, 8.58], [-5.31, 5.78, 8.65], [-7.94, 5.69, 8.76], [-8.98, 0.66, 10.12], [-6.34, 0.75, 10.19], [-9.34, 3.63, 10.27], [-6.7, 6.22, 10.43], [-7.63, 2.38, 10.62], [-6.7, 4.19, 10.86], [-4.96, 5.94, 11.58], [-10.19, 0.52, 11.9], [-4.96, 3.95, 12.08], [-7.62, 6.56, 12.2], [-6.19, 2.16, 12.3], [-8.84, 2.22, 12.35], [-8.98, 4.41, 13.75], [-6.33, 4.47, 13.8], [-10.2, 0.07, 13.9], [-7.56, 2.68, 14.02], [-7.63, 6.11, 14.2], [-7.57, 0.68, 14.51], [-5.79, 2.43, 15.21], [-4.91, 4.24, 15.52], [-5.8, 0.43, 15.71], [-8.45, 3.04, 15.83], [-6.21, 5.88, 15.92], [-8.85, 5.94, 15.97], [-9.81, 0.89, 17.38], [-7.16, 0.95, 17.42], [-4.92, 3.79, 17.52], [-7.57, 6.4, 17.64], [-8.46, 2.59, 17.83], [-7.58, 4.4, 18.14], [-5.81, 6.15, 18.84], [-5.75, 0.73, 19.11], [-5.82, 4.14, 19.29], [-8.47, 6.75, 19.45], [-7.07, 2.33, 19.61], [-9.7, 2.45, 19.63], [-9.84, 4.57, 21.09], [-7.19, 4.56, 21.0], [-5.8, 0.28, 21.12], [-8.44, 2.91, 21.28], [-8.56, 6.28, 21.4], [-8.59, 0.94, 21.8], [-6.62, 2.59, 22.79], [-5.73, 4.44, 22.75], [-6.87, 0.48, 22.82], [-9.15, 3.48, 23.34], [-7.18, 5.93, 22.98], [-9.72, 6.24, 23.3], [-1.04, 5.95, 38.23], [-3.42, 1.23, 38.24], [-0.74, 1.18, 37.5], [-9.01, 6.0, 37.35], [-1.82, 7.21, 35.9], [-4.13, 2.38, 35.78], [-9.76, 7.2, 34.96], [-1.48, 2.39, 34.95], [-3.39, 1.2, 33.28], [-1.07, 5.99, 33.29], [-9.01, 6.01, 32.43], [-0.74, 1.18, 32.36], [-4.13, 2.39, 30.83], [-1.82, 7.21, 30.75], [-1.48, 2.37, 29.9], [-9.76, 7.23, 29.9], [-1.03, 6.03, 28.24], [-3.36, 1.14, 28.23], [-0.75, 1.22, 27.4], [-8.95, 5.95, 27.28], [-1.75, 7.16, 25.7], [-4.08, 2.33, 25.77], [-10.53, 0.0, 25.16], [-1.42, 2.41, 24.96], [-4.84, 3.53, 38.23], [-6.41, 6.05, 38.24], [-3.72, 6.0, 37.5], [-2.23, 3.59, 37.35], [-5.62, 4.8, 35.9], [-7.11, 7.21, 35.78], [-2.97, 4.78, 34.96], [-4.46, 7.22, 34.95], [-6.37, 6.03, 33.28], [-4.88, 3.58, 33.29], [-2.23, 3.59, 32.43], [-3.72, 6.01, 32.36], [-7.11, 7.21, 30.83], [-5.62, 4.8, 30.75], [-4.46, 7.19, 29.9], [-2.98, 4.82, 29.9], [-4.92, 3.6, 28.29], [-6.35, 6.03, 28.25], [-3.67, 5.99, 27.42], [-2.32, 3.62, 27.32], [-5.65, 4.78, 25.96], [-7.88, 0.13, 25.77], [-3.12, 4.74, 24.62], [-4.44, 7.12, 25.09], [-8.64, 1.12, 38.23], [0.38, 3.64, 38.24], [-7.53, 3.59, 37.5], [-6.03, 1.18, 37.35], [-9.43, 2.38, 35.9], [-0.33, 4.8, 35.78], [-6.78, 2.37, 34.96], [-8.27, 4.81, 34.95], [-10.17, 3.62, 33.28], [-8.68, 1.17, 33.29], [-6.03, 1.18, 32.43], [-7.52, 3.59, 32.36], [-0.33, 4.8, 30.83], [-9.42, 2.39, 30.75], [-8.27, 4.78, 29.9], [-6.78, 2.41, 29.9], [-8.7, 1.22, 28.16], [0.38, 3.57, 28.24], [-7.6, 3.58, 27.33], [-5.99, 1.21, 27.4], [-9.35, 2.65, 25.19], [-0.38, 4.75, 25.87], [-6.63, 2.48, 24.91], [-8.17, 5.07, 24.57]], "relaxed_positions_A": [[-2.73, 4.17, 6.56], [-0.22, 4.26, 6.61], [-3.02, 7.14, 6.69], [-1.39, 2.58, 6.92], [-1.48, 5.89, 7.07], [-1.25, 0.48, 6.89], [-5.01, 2.27, 8.05], [-4.04, 4.07, 8.19], [-4.87, 0.23, 8.32], [-2.39, 2.7, 8.58], [-0.02, 5.78, 8.65], [-2.64, 5.69, 8.76], [-3.68, 0.66, 10.12], [-1.04, 0.75, 10.19], [-4.04, 3.63, 10.27], [-1.41, 6.22, 10.43], [-2.33, 2.38, 10.62], [-1.41, 4.19, 10.86], [0.34, 5.94, 11.58], [-4.9, 0.52, 11.9], [0.33, 3.95, 12.08], [-2.32, 6.56, 12.2], [-0.9, 2.16, 12.3], [-3.54, 2.22, 12.35], [-3.68, 4.41, 13.75], [-1.04, 4.47, 13.8], [-4.91, 0.07, 13.9], [-2.26, 2.68, 14.02], [-2.33, 6.11, 14.2], [-2.27, 0.68, 14.51], [-0.5, 2.43, 15.21], [0.39, 4.24, 15.52], [-0.5, 0.43, 15.71], [-3.16, 3.04, 15.83], [-0.91, 5.88, 15.92], [-3.56, 5.94, 15.97], [-4.52, 0.89, 17.38], [-1.87, 0.95, 17.42], [0.38, 3.79, 17.52], [-2.28, 6.4, 17.64], [-3.17, 2.59, 17.83], [-2.29, 4.4, 18.14], [-0.48, 6.14, 18.8], [-0.45, 0.74, 19.12], [-0.52, 4.15, 19.36], [-3.14, 6.79, 19.46], [-1.74, 2.35, 19.57], [-4.4, 2.45, 19.61], [-4.55, 4.65, 20.94], [-1.86, 4.62, 20.99], [-0.5, 0.23, 21.09], [-3.1, 2.96, 21.28], [-3.25, 6.29, 21.45], [-3.26, 0.96, 21.79], [-1.33, 2.61, 22.79], [-0.39, 4.45, 22.96], [-1.55, 0.47, 22.83], [-3.7, 3.77, 23.06], [-1.86, 5.96, 23.05], [-4.45, 6.3, 23.28], [-8.02, 4.17, 6.56], [-5.51, 4.26, 6.61], [-8.31, 7.14, 6.69], [-6.69, 2.58, 6.92], [-6.78, 5.89, 7.07], [-6.55, 0.48, 6.89], [-10.31, 2.27, 8.05], [-9.34, 4.07, 8.19], [-10.16, 0.23, 8.32], [-7.68, 2.7, 8.58], [-5.31, 5.78, 8.65], [-7.94, 5.69, 8.76], [-8.98, 0.66, 10.12], [-6.34, 0.75, 10.19], [-9.34, 3.63, 10.27], [-6.7, 6.22, 10.43], [-7.63, 2.38, 10.62], [-6.7, 4.19, 10.86], [-4.96, 5.94, 11.58], [-10.19, 0.52, 11.9], [-4.96, 3.95, 12.08], [-7.62, 6.56, 12.2], [-6.19, 2.16, 12.3], [-8.84, 2.22, 12.35], [-8.98, 4.41, 13.75], [-6.33, 4.47, 13.8], [-10.2, 0.07, 13.9], [-7.56, 2.68, 14.02], [-7.63, 6.11, 14.2], [-7.57, 0.68, 14.51], [-5.79, 2.43, 15.21], [-4.91, 4.24, 15.52], [-5.8, 0.43, 15.71], [-8.45, 3.04, 15.83], [-6.21, 5.88, 15.92], [-8.85, 5.94, 15.97], [-9.81, 0.89, 17.38], [-7.16, 0.95, 17.42], [-4.92, 3.79, 17.52], [-7.57, 6.4, 17.64], [-8.46, 2.59, 17.83], [-7.58, 4.4, 18.14], [-5.79, 6.14, 18.8], [-5.75, 0.73, 19.14], [-5.83, 4.14, 19.33], [-8.44, 6.78, 19.45], [-7.07, 2.33, 19.6], [-9.69, 2.46, 19.63], [-9.82, 4.56, 21.12], [-7.18, 4.56, 21.0], [-5.81, 0.25, 21.11], [-8.41, 2.92, 21.33], [-8.55, 6.3, 21.42], [-8.59, 0.95, 21.82], [-6.61, 2.61, 22.79], [-5.67, 4.44, 22.84], [-6.85, 0.47, 22.86], [-9.09, 3.53, 23.41], [-7.15, 5.92, 22.96], [-9.7, 6.27, 23.3], [-1.0, 6.02, 38.31], [-3.39, 1.31, 38.31], [-0.71, 1.25, 37.58], [-8.98, 6.08, 37.43], [-1.78, 7.28, 35.98], [-4.1, 2.46, 35.85], [-9.73, 7.27, 35.04], [-1.45, 2.47, 35.03], [-3.35, 1.28, 33.36], [-1.04, 6.06, 33.36], [-8.98, 6.08, 32.51], [-0.7, 1.26, 32.43], [-4.1, 2.46, 30.91], [-1.78, 7.29, 30.83], [-1.45, 2.44, 29.98], [-9.73, 7.3, 29.98], [-1.0, 6.13, 28.31], [-3.32, 1.24, 28.33], [-0.66, 1.32, 27.43], [-8.93, 6.01, 27.32], [-1.76, 7.32, 25.93], [-4.09, 2.44, 25.74], [-10.52, 0.05, 25.16], [-1.39, 2.43, 24.96], [-4.81, 3.61, 38.31], [-6.37, 6.13, 38.31], [-3.69, 6.08, 37.58], [-2.19, 3.66, 37.43], [-5.59, 4.87, 35.98], [-7.08, 7.28, 35.85], [-2.94, 4.86, 35.04], [-4.43, 7.29, 35.03], [-6.33, 6.1, 33.36], [-4.84, 3.65, 33.36], [-2.19, 3.67, 32.51], [-3.68, 6.08, 32.43], [-7.08, 7.29, 30.91], [-5.59, 4.88, 30.83], [-4.43, 7.27, 29.98], [-2.94, 4.89, 29.98], [-4.9, 3.7, 28.36], [-6.32, 6.09, 28.31], [-3.66, 6.06, 27.49], [-2.31, 3.69, 27.35], [-5.62, 4.84, 25.98], [-7.87, 0.19, 25.83], [-3.05, 4.91, 24.65], [-4.4, 7.21, 25.14], [-8.61, 1.2, 38.31], [0.41, 3.72, 38.31], [-7.49, 3.66, 37.58], [-6.0, 1.25, 37.43], [-9.39, 2.46, 35.98], [-0.29, 4.87, 35.85], [-6.74, 2.45, 35.04], [-8.23, 4.88, 35.03], [-10.14, 3.69, 33.36], [-8.64, 1.24, 33.36], [-6.0, 1.26, 32.51], [-7.49, 3.67, 32.43], [-0.29, 4.88, 30.91], [-9.39, 2.46, 30.83], [-8.23, 4.86, 29.98], [-6.74, 2.48, 29.98], [-8.66, 1.28, 28.25], [0.41, 3.66, 28.31], [-7.57, 3.63, 27.38], [-5.93, 1.28, 27.45], [-9.39, 2.72, 25.32], [-0.4, 4.86, 25.89], [-6.63, 2.5, 24.95], [-8.08, 5.16, 24.61]], "largest_force_eV_per_A": 0.068}, "run_times": ["structure search with the learned potential PET-MAD and D3 (192 atoms): 462 s on 16 vCPUs (AMD EPYC).", "r²SCAN+rVV10 potentials and edges of a bulk crystal in our DFT code (12 atoms): 6 s on 16 vCPUs (AMD EPYC).", "HSE06 band edges of a bulk crystal in our DFT code (12 atoms): 9 s on 16 vCPUs (AMD EPYC).", "r²SCAN+rVV10 relaxation of a slab in our DFT code, 5 runs (72 to 192 atoms): 41 to 883 s each on 16 vCPUs (AMD EPYC).", "r²SCAN+rVV10 single point of a slab in our DFT code, 2 runs (192 atoms): 484 to 538 s each on 60 vCPUs (Intel Xeon).", "r²SCAN+rVV10 single point of a slab in our DFT code, 3 runs (72 to 120 atoms): 53 to 218 s each on 16 vCPUs (AMD EPYC)."]}